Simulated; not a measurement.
{"formula": "Na9GdGe4S12", "space_group": "C2", "property": "magnetic ground state among collinear orders", "method": {"name": "r²SCAN", "program": "dft", "known_error": "On compounds whose moments are Gd's in our tests, it told rightly whether a magnet has a net moment or is an antiferromagnet in 74 of 88, and gave a net moment to 14 of the 68 antiferromagnets. Its competing phases and elements may have used any of our builds. Put on one zero, their energies agreed within 0.13 meV per atom in nine of ten, but about one magnetic run in fifty ended in another state."}, "notes": ["The moments are spins alone, and a site's is that within a sphere whose radius is about 0.4 of its atom's shortest bond.", "The gap in r²SCAN is typically 20 to 30% too narrow, by our tests."], "caution": "Some of these results are doubtful; see the notes after them.", "structure": {"cell": {"a": 13.527, "b": 11.732, "c": 7.614, "beta": 105.58}, "sites": [["Na", "2a", 0, 0, 0], ["Na", "2a", 0, 0.3577, 0], ["Na", "2b", 0, 0.8679, 0.5], ["Na", "4c", 0.2427, 0.1846, 0.2373], ["Na", "4c", 0.2426, 0.0203, 0.747], ["Na", "4c", 0.2437, 0.8331, 0.246], ["Gd", "2b", 0, 0.4992, 0.5], ["Ge", "4c", 0.0268, 0.1753, 0.3627], ["Ge", "4c", 0.0312, 0.6814, 0.8652], ["S", "4c", 0.1079, 0.6707, 0.3732], ["S", "4c", 0.1119, 0.1818, 0.8681], ["S", "4c", 0.1204, 0.3393, 0.3813], ["S", "4c", 0.1227, 0.5225, 0.8579], ["S", "4c", 0.1241, 0.8352, 0.8713], ["S", "4c", 0.1273, 0.0262, 0.3685]], "relaxed_in": "r²SCAN", "starting_structure": "a guess, made by putting other elements into another crystal's structure, and relaxing or resizing it with learned potentials"}, "values": {"magnetic_order": "ferromagnetic", "kind_of_order_is_decided_in_this_method": false, "net_moment_μB_per_formula_unit": 7.0, "magnetisation_T": 0.14, "site_moments_μB": {"Gd": 6.97}}, "ground_state": {"method": "r²SCAN", "program": "dft", "energy_above_hull_meV_per_atom": 0}, "notes_on_the_results": {"notes": ["The magnetic order is undecided, since the lowest states are too close to rank with confidence. One of them has opposed spins and no net moment, and the values are for another. The spins lie 7.6 Å or more apart and hardly couple, so they would be paramagnetic at all but the lowest temperatures.", "This is the lowest state found from six collinear starts. With the full k-points, and relaxed only where that promised a gain, the best other state, in which the share of Gd–Gd pairs that are opposed is none at 7.61 Å and half at 8.95 Å, lies within 0.1 meV per Gd of it."]}}